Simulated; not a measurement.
{"material": "amorphous Ge₁₈Si₁₇Te₆₅", "family": "chalcogenide glasses", "design": {"Ge": 18, "As": 0, "Sb": 0, "Si": 17, "Ga": 0, "chalcogens": {"Te": 100}}, "nominal_atomic_percent": {"Ge": 18, "Si": 17, "Te": 65.0}, "method": "One small cell of this glass, which a learned potential quenched from the melt. r²SCAN-D3 in the DFT code relaxed the atoms without spin, in a cell whose volume the potential had set, and HSE06 was run on the result. A gap lies between a cell's highest filled and lowest empty levels at Γ. The gap without tail states leaves about four orbitals per hundred atoms out of each band. The formation energy is from the elements' crystals, with no correction. The quench is many orders of magnitude faster than any real melt's, and the glass has no hydrogen or pores, so a deposited film may be denser or lighter. This composition may crystallise or unmix when it is really melted. In tests r²SCAN-D3 lowered the potential's resting cells by 20 to 75 meV/atom, so the potential's structures are approximate.", "check_against_measurements": "None of these values has been checked against measurements.", "atoms_in_the_cell": {"Ge": 15, "Si": 14, "Te": 53}, "shows_crystalline_order": false, "formation_energy_ev_per_atom": 0.035, "r2scan_gap_ev": 0.376, "r2scan_gap_without_tail_states_ev": 0.967, "hse06_gap_ev": 0.531, "hse06_gap_without_tail_states_ev": 1.294, "relaxation": {"converged": true, "steps": 12, "energy_change_ev": -1.697, "largest_force_left_ev_per_angstrom": 0.055}, "structure_from_the_learned_potential": {"cubic_cell_side_angstrom": 14.26, "positions_angstrom": {"Ge": [[13.038, 8.406, 9.1], [10.751, 3.4, 11.135], [11.391, 10.105, 9.863], [8.387, 10.323, 2.935], [4.181, 11.301, 2.801], [10.295, 9.896, 1.341], [13.959, 4.451, 2.391], [8.47, 12.379, 8.257], [5.799, 7.668, 1.576], [8.177, 1.835, 3.64], [9.748, 7.006, 6.306], [5.95, 11.523, 11.216], [0.832, 11.649, 10.378], [13.813, 0.582, 5.969], [8.833, 9.188, 12.657]], "Si": [[11.924, 2.342, 14.147], [2.659, 7.751, 8.205], [6.847, 1.917, 7.956], [11.51, 0.021, 2.936], [8.692, 3.376, 8.104], [12.059, 10.938, 12.034], [13.115, 6.599, 5.398], [5.178, 4.621, 12.631], [11.89, 12.101, 3.747], [4.649, 4.799, 8.434], [5.756, 4.061, 10.39], [5.568, 3.305, 1.804], [2.502, 5.393, 0.911], [1.844, 13.094, 4.285]], "Te": [[8.107, 12.936, 10.776], [10.718, 2.057, 8.802], [13.226, 13.098, 11.682], [7.229, 5.737, 13.531], [11.488, 4.163, 1.584], [4.82, 10.868, 8.842], [9.973, 11.527, 13.469], [0.022, 4.39, 4.984], [6.255, 9.494, 12.871], [0.582, 8.367, 5.005], [5.482, 1.384, 3.383], [14.148, 7.326, 11.191], [11.545, 1.466, 4.985], [14.108, 0.939, 8.54], [9.952, 7.607, 0.184], [4.278, 13.18, 12.35], [1.484, 3.093, 1.027], [12.102, 6.296, 7.75], [0.804, 9.466, 7.736], [13.555, 9.208, 13.154], [6.559, 12.018, 2.057], [8.12, 5.017, 9.97], [13.89, 12.197, 5.432], [2.041, 13.571, 8.909], [9.238, 14.259, 1.896], [12.75, 10.496, 2.028], [7.607, 14.231, 6.562], [7.202, 10.321, 7.299], [4.834, 2.419, 13.808], [4.363, 5.387, 2.7], [3.211, 6.202, 12.872], [0.548, 6.819, 1.648], [6.09, 6.72, 7.54], [3.908, 8.522, 10.25], [9.806, 11.292, 4.934], [2.167, 5.311, 8.667], [4.017, 7.793, 6.071], [5.943, 1.538, 10.286], [3.774, 11.866, 5.325], [9.32, 8.591, 10.155], [1.765, 1.291, 4.782], [9.806, 1.7, 12.946], [13.187, 0.476, 1.107], [3.463, 8.941, 2.134], [13.231, 3.173, 12.173], [9.06, 4.393, 5.852], [11.115, 7.024, 3.954], [11.088, 12.028, 8.13], [7.261, 8.157, 3.809], [7.99, 3.928, 1.807], [2.224, 12.78, 1.829], [4.916, 2.977, 6.697], [2.363, 11.276, 12.624]]}}, "structure_relaxed_by_dft": {"cubic_cell_side_angstrom": 14.26, "positions_angstrom": {"Ge": [[12.908, 8.412, 9.064], [10.824, 3.556, 11.277], [11.368, 10.253, 9.729], [8.506, 10.195, 3.038], [4.254, 11.14, 2.877], [10.345, 9.768, 1.282], [13.933, 4.413, 2.36], [8.671, 12.642, 8.131], [5.68, 7.635, 1.797], [8.109, 1.749, 3.653], [9.406, 7.153, 5.999], [6.204, 11.059, 11.052], [0.696, 11.825, 10.369], [13.769, 0.611, 6.0], [8.908, 8.944, 12.491]], "Si": [[12.04, 2.228, 14.058], [2.715, 7.694, 8.352], [6.86, 2.133, 7.889], [11.591, 0.062, 2.944], [8.697, 3.558, 8.156], [12.008, 11.052, 11.929], [12.987, 6.65, 5.364], [5.219, 4.636, 12.669], [12.007, 12.138, 3.689], [4.65, 4.835, 8.48], [5.778, 4.064, 10.411], [5.553, 3.261, 1.861], [2.445, 5.312, 0.919], [2.0, 13.163, 4.243]], "Te": [[8.161, 12.812, 10.662], [10.56, 2.082, 8.982], [13.054, 13.267, 11.731], [7.191, 5.768, 13.792], [11.509, 3.976, 1.561], [5.105, 10.607, 8.727], [9.822, 11.335, 13.371], [0.024, 4.508, 4.963], [6.332, 8.648, 12.459], [0.32, 8.596, 5.159], [5.472, 1.187, 3.256], [13.415, 7.16, 11.272], [11.492, 1.429, 5.063], [13.992, 1.1, 8.549], [10.23, 7.496, 14.25], [4.639, 12.744, 12.365], [1.538, 2.969, 1.186], [12.032, 6.336, 7.721], [0.823, 9.391, 7.839], [13.667, 9.405, 12.889], [6.617, 11.509, 1.735], [8.055, 5.182, 10.021], [14.017, 12.251, 5.404], [1.955, 13.823, 9.031], [9.272, 14.163, 2.038], [12.793, 10.514, 1.933], [7.691, 0.235, 6.424], [7.41, 10.673, 7.054], [4.763, 2.454, 13.85], [4.267, 5.362, 2.766], [3.18, 6.145, 12.92], [0.463, 6.761, 1.467], [6.033, 6.897, 7.982], [3.247, 8.953, 10.464], [9.976, 11.257, 4.973], [2.148, 5.271, 8.72], [4.056, 7.889, 6.239], [6.046, 1.581, 10.247], [3.956, 12.049, 5.345], [9.275, 8.777, 9.917], [1.701, 1.327, 4.786], [9.847, 1.672, 13.035], [13.273, 0.377, 1.091], [3.323, 8.79, 2.592], [13.405, 2.964, 12.104], [9.132, 4.482, 5.861], [11.044, 7.055, 3.829], [11.315, 12.305, 8.123], [7.347, 8.116, 4.089], [7.93, 4.022, 1.891], [2.356, 12.669, 1.818], [4.894, 3.121, 6.65], [2.257, 11.486, 12.631]]}}, "run_times": ["a learned potential's quench at 0.5 K/ps in LAMMPS, 4 melts to a run, 4 runs (400 atoms): 6,172 to 6,231 s each on 4 vCPUs (AMD EPYC).", "a learned potential's quench of 6 small cells in LAMMPS (80 atoms): 215 s on 4 vCPUs (AMD EPYC).", "r²SCAN-D3 relaxation, 6 runs (78 to 82 atoms): 133 to 481 s each on 16 vCPUs (AMD EPYC, Intel Xeon).", "r²SCAN-D3 single point, 6 runs (78 to 82 atoms): 9 to 24 s each on 16 vCPUs (AMD EPYC, Intel Xeon).", "HSE06 single point, 6 runs (78 to 82 atoms): 29 to 47 s each on 16 vCPUs (AMD EPYC, Intel Xeon)."]}